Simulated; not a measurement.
{"formula": "RaBe2N2", "space_group": "I4/mcm", "property": "Bader charges", "method": {"name": "r²SCAN, with Bader's analysis of the density", "program": "our DFT code", "known_error": "In our tests on over 100 crystals, our DFT code's and VASP's mean charges of an element differed by 0.01 e in the median, and by about 0.3 e at most, in perchlorates, where our DFT code's match a calculation with all the electrons."}, "notes": ["A Bader charge is not an oxidation state: in a salt it's usually smaller, and in an alloy it also counts how the atoms share the space.", "Our own script averages the atoms' charges, and gives any maximum of the density on a bond between two like atoms of a non-metal or metalloid to those atoms.", "The values leave out spin–orbit coupling.", "The remaining notes are on the crystal's structure and ground state.", "Nearly all the compounds of Ra from which the hull is built are copies of like elements' compounds, so a missing competing phase is likelier than usual.", "The gap in r²SCAN is typically 20 to 30% too narrow, by our tests."], "values": {"mean_charges_e": {"Ra": 1.44, "Be": 1.69, "N": -2.41}, "mean_basin_volumes_Å3": {"Ra": 28.0, "Be": 1.8, "N": 19.9}}, "structure": {"cell": {"a": 5.671, "c": 8.864}, "sites": [["Ra", "4a", 0, 0, 0.25], ["Be", "8h", 0.1289, 0.6289, 0], ["N", "8h", 0.3346, 0.8346, 0]], "relaxed_in": "r²SCAN", "starting_structure": "a guess, made by putting other elements into another crystal's structure, with its cell estimated from like compounds, by learned potentials and a fit to DFT's volumes"}, "ground_state": {"method": "r²SCAN", "program": "our DFT code", "energy_above_hull_meV_per_atom": 0, "magnetic_order": "none"}, "run_times": {"this_property": ["Our DFT code, r²SCAN single point with Bader charges (10 atoms, 7×7×7 k-mesh): 15 s on 4 vCPUs (Intel Xeon)."]}}